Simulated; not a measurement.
{"reaction": "MnCp2 + CH3C(O)OH → Mn(CH3C(O)O)Cp + CpH", "what": "Protolysis in the gas: the CH3C(O)O of CH3C(O)OH takes the place of Cp on Mn, and that leaves with its H.", "abbreviations": {"CpH": "cyclopentadiene, C5H6", "Cp": "cyclopentadienyl, C5H5", "CH3C(O)O": "acetate"}, "about": "One reaction of two uncharged molecules in the gas. The first is a precursor for atomic layer or chemical vapour deposition, a fragment of one or the product of its earlier exchanges, and the other a co-reactant, etchant, by-product or radical that it may meet. Such reactions run where doses overlap, and are only analogues of those on a surface. The reaction was listed by rule, so the same pair may react faster in another way, and its molecules may never have been made. Each is taken as a monomer, though some, such as BH3 and many of Al's, dimerise. Formulas show which atoms are joined, and no multiple bonds.", "method": {"program": "PySCF 2.15.1, in Gaussian basis sets with density fitting. Elements beyond Kr have scalar-relativistic core potentials, and lighter ones no relativity.", "search": "The learned potential OrbMol-v2 searched each molecule's shapes, conformers and spins. It sought the path from random guesses with the bonds half made, and by drawing the free molecules together, and followed each saddle down on both sides. Isomers of one complex are taken to interconvert freely.", "structures": "The lowest few forms of each molecule and the lowest path's saddles were relaxed in ωB97X-D3(BJ), in def2-TZVP with def2-SVP on C and H. So were that path's intermediates, and the reactants' complex and the deepest one where the potential binds them by over 34 kJ/mol, in one whole spin. That functional also gave the harmonic vibrations (by finite differences), the dipoles, the Mayer bond orders and the Hirshfeld charges, whose free atoms are spherical, spin-restricted Hartree–Fock ones.", "energies": "Single points on those structures in def2-TZVPD, with no counterpoise correction. ωB97M-V is the main method, and each molecule has the spin that is lowest in it. Open shells are unrestricted, and so is a singlet saddle, pair's complex or molecule with a partly filled d shell, where ωB97X-D3(BJ) finds that lower. Those states were tested for stability only in that functional, from which the others start. The d⁰ molecules of Cr, Ru and Os were tested too, unless a doubt says otherwise, but are taken as open shells only where all four functionals prefer that by 8 kJ/mol or more, since exact exchange favours it. Other singlet molecules are restricted and untested. r²SCAN has no exact exchange, and usually puts barriers too low. Spin–orbit coupling is left out, but for the levels of free O, OH and halogen atoms, which are from separate first-order PBE0 runs in our DFT code.", "thermal_terms": "Ideal gases at 1 bar, of rigid rotors with unscaled harmonic vibrations, each in one conformer. The entropy of modes under about 100 cm⁻¹ is damped by Grimme's formula. All the methods share these terms.", "rates": "Transition-state theory from the free reactants over each saddle, with Eckart's tunnelling. That is in series with their meeting, as hard spheres 5 Å across, and with the products' parting, by detailed balance with such a meeting (or for a single product, with its falling apart at kT/h). They're forward rates, in the limit of high pressure, with any complex in a steady state. An error of 10 kJ/mol changes one eightfold at 300 °C. The shared entropies' error can be tenfold too, and isn't in the spread."}, "known_errors": ["Against measurements on small molecules, ωB97M-V missed three of our five marks. Its reaction enthalpies are off by 7 kJ/mol on average (8%) in 27 cases with no transition metal, which passed, and by 20 (24%) in 14 with one, which missed. Its 16 rates of abstraction are off threefold on average, which passed. Its 12 other rates are off twentyfold, and their changes between like cases by 106%, which missed. The worst are its only two of transition metals: Ti(NMe2)4 with NH3 is ten million times too slow, for no known reason, and Fe(CO)4 with H2, which changes spin, 20,000 times too fast. Its 20 activation energies are off by 7 kJ/mol (42%), which missed. In that order CCSD(T), which lacks that Ti case, is off by 6%, 16%, elevenfold, eightfold and 21%. Four more cases have no calculated rate. Nearly all the rates are of silanes and germanes, and none is of Mo, W, Ru, Rh or Ir, nor of an exchange between centres, a silylation, an addition to an oxo or a transfer of O.", "In 47 random cases with a rate, most of them small, a separate search from other random starts gave one over ten times higher in 1 (2%), by 300,000 times, and over ten times lower in 2.", "DFT refines only the potential's lowest saddle for a stage, unless that fails. "], "molecules": {"MnCp2": {"spin": "sextet", "other_spins_over_it_kJ_mol": {"doublet": {"ωB97M-V": 12.3, "PW6B95-D3(BJ)": 16.5, "PBE0-D3(BJ)": 40.4, "r²SCAN-D4": -11.2}}, "reacting_bonds": ["Mn–C 2.39 Å, order 0.28; summed over that group's 5 donor atoms, 1.41"], "charges_e": ["Mn +0.37"], "dipole_D": 0.06, "symmetry_number": 10}, "CH3C(O)OH": {"spin": "singlet", "reacting_bonds": ["H–O 0.97 Å, order 0.95"], "dipole_D": 1.77, "symmetry_number": 1}, "Mn(CH3C(O)O)Cp": {"spin": "sextet", "reacting_bonds": ["Mn–O 2.13 Å, order 0.46; summed over that group's 2 donor atoms, 0.91"], "charges_e": ["Mn +0.46"], "dipole_D": 0.6, "symmetry_number": 1}, "CpH": {"spin": "singlet", "reacting_bonds": ["H–C 1.11 Å, order 0.92"], "dipole_D": 0.49, "symmetry_number": 2}}, "reaction_enthalpy_at_298_K_kJ_mol": {"ωB97M-V": -32.1, "PW6B95-D3(BJ)": -28.2, "PBE0-D3(BJ)": -30.0, "r²SCAN-D4": -33.2, "range": "5.0 kJ/mol, 16% of their mean size", "signs": "agree"}, "of_which_zero_point_kJ_mol": -1.8, "reaction_entropy_at_298_K_J_mol_K": 12.9, "ωB97M-V_reaction_free_energy_at_1_bar_kJ_mol": {"100 °C": -36.9, "200 °C": -38.2, "300 °C": -39.4, "400 °C": -40.6}, "paths": [{"whole_spin": "sextet", "tries": 176, "path": "The lowest found. A lower one may exist.", "stages": [{"saddle_between": "the reactants' complex and the products' complex, by descents on the potential, whose saddle is like this one", "imaginary_mode_cm-1": "1246i", "enthalpy_over_the_free_reactants_at_298_K_kJ_mol": {"ωB97M-V": -1.2, "PW6B95-D3(BJ)": 1.0, "PBE0-D3(BJ)": -17.4, "r²SCAN-D4": -30.7, "range": "31.7 kJ/mol, 252% of their mean size", "signs": "too near zero to tell"}, "of_which_zero_point_kJ_mol": -12.0, "entropy_at_298_K_J_mol_K": -160.6, "parting": ["Mn–C 2.42 Å, order 0.25; summed over that group's 5 donor atoms, 0.71", "H–O 1.28 Å, order 0.41"], "forming": ["Mn–O 2.03 Å, order 0.40", "H–C 1.36 Å, order 0.48"], "charge_on_the_first_reactants_atoms_e": 0.09, "spin_on_them": 4.9, "structure_Å": "Mn 0.00 0.00 0.00; C 1.33 -1.26 1.60; H 0.86 -2.00 2.26; C 1.89 -1.52 0.32; H 1.92 -2.49 -0.18; C 2.40 -0.30 -0.19; H 2.91 -0.16 -1.15; C 2.17 0.72 0.78; H 2.45 1.77 0.69; C 1.51 0.12 1.89; H 1.19 0.64 2.79; C -0.63 -1.23 -1.99; H 0.35 -1.53 -2.35; C -1.34 -1.82 -0.86; H -0.97 -2.64 -0.24; C -2.58 -1.22 -0.77; H -3.36 -1.45 -0.03; C -2.69 -0.20 -1.79; H -3.65 0.06 -2.26; C -1.46 -0.27 -2.56; H -1.22 0.34 -3.43; C -2.03 3.80 0.88; H -2.15 3.61 1.96; H -1.09 4.36 0.75; H -2.88 4.39 0.51; C -1.92 2.48 0.17; O -0.92 1.75 0.44; O -2.83 2.16 -0.64; H -2.67 1.00 -1.16"}], "lowest_complexes_found": [{"what": "the products' complex", "enthalpy_over_the_free_reactants_at_298_K_kJ_mol": {"ωB97M-V": -75.5, "PW6B95-D3(BJ)": -67.4, "PBE0-D3(BJ)": -68.8, "r²SCAN-D4": -75.7, "range": "8.3 kJ/mol, 12% of their mean size", "signs": "agree"}, "entropy_at_298_K_J_mol_K": -154.2, "parting": ["Mn–C 2.68 Å, order 0.14; summed over that group's 5 donor atoms, 0.28", "H–O 2.58 Å, order 0.00"], "forming": ["Mn–O 2.15 Å, order 0.44; summed over that group's 2 donor atoms, 0.88", "H–C 1.10 Å, order 0.89"], "charge_on_the_first_reactants_atoms_e": 0.27, "spin_on_them": 4.86}, {"what": "the reactants' complex", "enthalpy_over_the_free_reactants_at_298_K_kJ_mol": {"ωB97M-V": -30.2, "PW6B95-D3(BJ)": -27.7, "PBE0-D3(BJ)": -30.7, "r²SCAN-D4": -36.7, "range": "9.0 kJ/mol, 29% of their mean size", "signs": "agree"}, "entropy_at_298_K_J_mol_K": -150.1, "parting": ["Mn–C 2.36 Å, order 0.30; summed over that group's 5 donor atoms, 1.13", "H–O 0.98 Å, order 0.89"], "forming": ["Mn–O 2.28 Å, order 0.24", "H–C 2.17 Å, order 0.10"], "charge_on_the_first_reactants_atoms_e": -0.14, "spin_on_them": 4.94}]}], "rates": {"°C": [100, 200, 300, 400], "log10_rate_constant_cm3_per_molecule_and_s": {"ωB97M-V": [-14.7, -14.7, -14.6, -14.6], "PW6B95-D3(BJ)": [-15.2, -15.0, -14.9, -14.8], "PBE0-D3(BJ)": [-12.5, -12.9, -13.2, -13.3], "r²SCAN-D4": [-10.6, -11.4, -11.9, -12.3], "range": [4.6, 3.6, 3.0, 2.5]}, "ωB97M-V_log10_chance_per_collision": [-5.3, -5.3, -5.2, -5.2], "ωB97M-V_limited_at_300_°C_by": "a saddle", "ωB97M-V_tunnelling_factor_at_the_highest_saddle": [1.0, 1.0, 1.0, 1.0]}, "doubts": ["Some of these results are doubtful; see the notes after them."], "notes_on_the_results": {"doubts": ["MnCp2 is lower as a doublet in r²SCAN-D4 (11 kJ/mol), but every method's values are for the sextet."]}, "run_times": ["search over shapes, conformers and spins, with the learned potential OrbMol-v2, 4 runs (8 to 21 atoms): 20 to 201 s each on 4 vCPUs (AMD EPYC).", "ωB97X-D3(BJ) relaxations and vibrations, and single points in four functionals, in PySCF, 2 runs (18 to 21 atoms): 2,702 to 6,559 s each on 8 vCPUs (AMD EPYC).", "ωB97X-D3(BJ) relaxations and vibrations, and single points in four functionals, in PySCF, 2 runs (8 to 11 atoms): 142 to 154 s each on 4 vCPUs (AMD EPYC).", "search for a reaction's path, with the learned potential OrbMol-v2, 2 runs (29 atoms): 910 to 1,854 s each on 16 vCPUs (AMD EPYC, Intel Xeon).", "ωB97X-D3(BJ) saddle search and vibrations, and single points in four functionals, in PySCF (29 atoms): 5,538 s on 16 vCPUs (Intel Xeon).", "ωB97X-D3(BJ) relaxation of a complex, its vibrations, and single points in four functionals, in PySCF, 2 runs (29 atoms): 4,890 to 5,181 s each on 16 vCPUs (AMD EPYC, Intel Xeon)."]}